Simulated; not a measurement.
{"formula": "Ra2CdReO6", "space_group": "Fm-3m", "property": "effective masses", "method": {"name": "r²SCAN without spin–orbit coupling or phonons, as the bare bands' conductivity masses, averaged over each edge's carriers at 300 K", "program": "The DFT code and BoltzTraP2 26.3.1", "known_error": "Our tests don't cover masses that fail their checks, or that are from a gap under 0.1 eV."}, "notes": ["Carrier masses, by BoltzTraP2 on the DFT code's bands in r²SCAN without spin–orbit coupling, whose gap is 0.07 eV. They are averaged over the carriers in all of a band edge's valleys at 300 K, with one relaxation time, and over magnetic domains. Below, k is in the reciprocal axes of the conventional cell. The figures in these notes are only a guide, and aren't given as values.", "The remaining notes are on the crystal's structure and ground state.", "Nearly all the compounds of Ra from which the hull is built are copies of like elements' compounds, so a missing competing phase is likelier than usual.", "The magnetic orders were compared without spin–orbit coupling, which is strong on Re, and can change which is lowest.", "r²SCAN can choose the wrong magnetic order, or give one to a crystal that really has none."], "caution": "Some of these results are doubtful; see the notes after them.", "structure": {"cell": {"a": 8.435}, "sites": [["Ra", "8c", 0.25, 0.25, 0.25], ["Cd", "4a", 0, 0, 0], ["Re", "4b", 0.5, 0.5, 0.5], ["O", "24e", 0.2718, 0, 0]], "relaxed_in": "r²SCAN", "starting_structure": "a guess, made by putting other elements into another crystal's structure, with its cell estimated from like compounds, by learned potentials and a fit to DFT's volumes"}, "values": {"electron_mass_mₑ": null, "hole_mass_mₑ": null}, "ground_state": {"method": "r²SCAN", "program": "dft", "energy_above_hull_meV_per_atom": 0, "magnetic_order": "ferromagnetic"}, "notes_on_the_results": {"notes": ["Electrons, whose edge lies at a point near k = (0.64, 0.36, 0.36): 2.04 mₑ in all directions. Their density-of-states mass, that of one band with both spins which would hold as many carriers as all their valleys do, is 4.46 mₑ. At the edge's own wavevector, the next band of its spin lies 0.28 eV higher. Among the states within 0.1 eV of the edge, that vertical distance falls to about 0.09 eV. The other spin's edge lies about 0.27 eV higher.", "Holes, whose edge lies at Γ: 4.17 mₑ in all directions. Their density-of-states mass, that of one band with both spins which would hold as many carriers as all their valleys do, is 4.12 mₑ. At the edge's own wavevector, the next band of its spin lies 2.70 eV lower. Among the states within 0.1 eV of the edge, that vertical distance falls to about 2.56 eV. The other spin's edge lies about 2.60 eV lower.", "With a gap under 0.1 eV the masses are unsure, since a slight error in the levels could close it, or change a light mass greatly.", "The remaining notes are on the crystal's structure and ground state.", "A distortion to a lower symmetry strains the crystal by up to 0.4% and shifts atoms by up to 0.02 Å, which is averaged out in the structure that is given.", "Without a U, the gap in r²SCAN of a compound with moments on an open d shell can be several times too narrow."]}, "run_times": {"this_property": ["r²SCAN single point with band energies, 7 runs (10 atoms, 676 k-points, spin-polarised): from 26 s (bands at 261 k-points) to 44 s (bands at 44 k-points) on 16 vCPUs, summing to 3.9 min.", "BoltzTraP2, band interpolation and Boltzmann transport (10 atoms, 4 bands, 563 irreducible k-points): 30 s on 4 vCPUs (AMD EPYC).", "Together these used 64 vCPU-minutes."]}}